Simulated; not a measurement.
{"series": "Diffusion of B along the Σ9 (221)[1-10] symmetric tilt boundary of metals", "what_changes": "the host", "about": "These values are gathered from the members' own records, and the series may have further members that aren't given here. A pair of members is compared in the methods that have both. The methods disagree on it if two put it in opposite orders, each by more than any stated margin, and it's otherwise too close to tell if one is within that margin. Signs are counted likewise. A percentage is null where the mean size is within the margin. Agreement between methods doesn't show that they're right.", "quantities": [{"quantity": "activation energy in the easiest direction, in eV", "methods_and_checks": [{"for": ["Ni (fcc)"], "about": "Each activation energy counts from the lowest state in its own cell, so a boundary that binds the mover can have a higher one than the crystal and still carry more. H, B, C, N and O were made to travel only as interstitials. This sort missed its lab check, of activation energies in metals. Differences between guests in one metal were off by 0.41 eV, or 148% of their measured size. Differences between metals' self-diffusion were off by 0.50 eV, or 54% of their measured size. Most guests' measurements are of the triple product, which includes segregation, and were compared with the route's top over the guest in the perfect crystal. The median of three of our higher-energy boundaries stood for a polycrystal. Each was taken in its easiest direction, though a real polycrystal needs the harder ones too."}, {"for": ["Mo (bcc)", "Rh (fcc)", "W (bcc)", "Ir (fcc)"], "about": "r²SCAN forms and saddles in the DFT code, from a learned potential's search, with the other methods as single points on those structures, scaled to their own lattices. They're at 0 K, with one defect in a small periodic cell. Each activation energy counts from the lowest state in its own cell, so a boundary that binds the mover can have a higher one than the crystal and still carry more. H, B, C, N and O were made to travel only as interstitials. This sort missed its lab check, of activation energies in metals. Differences between guests in one metal were off by 0.41 eV, or 148% of their measured size. Differences between metals' self-diffusion were off by 0.50 eV, or 54% of their measured size. Most guests' measurements are of the triple product, which includes segregation, and were compared with the route's top over the guest in the perfect crystal. The median of three of our higher-energy boundaries stood for a polycrystal. Each was taken in its easiest direction, though a real polycrystal needs the harder ones too."}], "members": [{"member": "Ni (fcc)"}, {"member": "Mo (bcc)", "r²SCAN": 1.53, "PBEsol": 1.5, "RPBE": 1.38}, {"member": "Rh (fcc)", "r²SCAN": 0.37, "PBEsol": 0.43, "RPBE": 0.34}, {"member": "W (bcc)", "note": "For B as an interstitial, at the boundary: in this narrow cell it can travel through its periodic image, by a closed row of displaced atoms or by leaving a part of itself behind, which is no lone defect's route. Such forms, and the hops whose proposed paths do so, were set aside. ", "r²SCAN": 1.83, "PBEsol": 1.94, "RPBE": 1.81}, {"member": "Ir (fcc)", "r²SCAN": 0.31, "PBEsol": 0.36, "RPBE": 0.28}]}, {"quantity": "segregation energy of the lowest state, in eV (negative where it's bound)", "methods_and_checks": [{"for": ["Ni (fcc)"], "about": "Each activation energy counts from the lowest state in its own cell, so a boundary that binds the mover can have a higher one than the crystal and still carry more. H, B, C, N and O were made to travel only as interstitials. This sort missed its lab check, of activation energies in metals. Differences between guests in one metal were off by 0.41 eV, or 148% of their measured size. Differences between metals' self-diffusion were off by 0.50 eV, or 54% of their measured size. Most guests' measurements are of the triple product, which includes segregation, and were compared with the route's top over the guest in the perfect crystal. The median of three of our higher-energy boundaries stood for a polycrystal. Each was taken in its easiest direction, though a real polycrystal needs the harder ones too."}, {"for": ["Mo (bcc)", "Rh (fcc)", "W (bcc)", "Ir (fcc)"], "about": "r²SCAN forms and saddles in the DFT code, from a learned potential's search, with the other methods as single points on those structures, scaled to their own lattices. They're at 0 K, with one defect in a small periodic cell. Each activation energy counts from the lowest state in its own cell, so a boundary that binds the mover can have a higher one than the crystal and still carry more. H, B, C, N and O were made to travel only as interstitials. This sort missed its lab check, of activation energies in metals. Differences between guests in one metal were off by 0.41 eV, or 148% of their measured size. Differences between metals' self-diffusion were off by 0.50 eV, or 54% of their measured size. Most guests' measurements are of the triple product, which includes segregation, and were compared with the route's top over the guest in the perfect crystal. The median of three of our higher-energy boundaries stood for a polycrystal. Each was taken in its easiest direction, though a real polycrystal needs the harder ones too."}], "members": [{"member": "Ni (fcc)"}, {"member": "Mo (bcc)", "r²SCAN": -2.94, "PBEsol": -2.9, "RPBE": -2.6}, {"member": "Rh (fcc)", "r²SCAN": -1.08, "PBEsol": -1.26, "RPBE": -0.91}, {"member": "W (bcc)", "note": "For B as an interstitial, at the boundary: in this narrow cell it can travel through its periodic image, by a closed row of displaced atoms or by leaving a part of itself behind, which is no lone defect's route. Such forms, and the hops whose proposed paths do so, were set aside. ", "r²SCAN": -3.47, "PBEsol": -3.55, "RPBE": -3.22}, {"member": "Ir (fcc)", "r²SCAN": -1.74, "PBEsol": -1.9, "RPBE": -1.55}]}, {"quantity": "activation energy in the easiest direction less the perfect crystal's, in eV", "methods_and_checks": [{"for": ["Ni (fcc)"], "about": "Each activation energy counts from the lowest state in its own cell, so a boundary that binds the mover can have a higher one than the crystal and still carry more. H, B, C, N and O were made to travel only as interstitials. This sort missed its lab check, of activation energies in metals. Differences between guests in one metal were off by 0.41 eV, or 148% of their measured size. Differences between metals' self-diffusion were off by 0.50 eV, or 54% of their measured size. Most guests' measurements are of the triple product, which includes segregation, and were compared with the route's top over the guest in the perfect crystal. The median of three of our higher-energy boundaries stood for a polycrystal. Each was taken in its easiest direction, though a real polycrystal needs the harder ones too."}, {"for": ["Mo (bcc)", "Rh (fcc)", "W (bcc)", "Ir (fcc)"], "about": "r²SCAN forms and saddles in the DFT code, from a learned potential's search, with the other methods as single points on those structures, scaled to their own lattices. They're at 0 K, with one defect in a small periodic cell. Each activation energy counts from the lowest state in its own cell, so a boundary that binds the mover can have a higher one than the crystal and still carry more. H, B, C, N and O were made to travel only as interstitials. This sort missed its lab check, of activation energies in metals. Differences between guests in one metal were off by 0.41 eV, or 148% of their measured size. Differences between metals' self-diffusion were off by 0.50 eV, or 54% of their measured size. Most guests' measurements are of the triple product, which includes segregation, and were compared with the route's top over the guest in the perfect crystal. The median of three of our higher-energy boundaries stood for a polycrystal. Each was taken in its easiest direction, though a real polycrystal needs the harder ones too."}], "members": [{"member": "Ni (fcc)"}, {"member": "Mo (bcc)", "r²SCAN": 0.24, "PBEsol": 0.27, "RPBE": 0.18}, {"member": "Rh (fcc)", "r²SCAN": -1.79, "PBEsol": -1.87, "RPBE": -1.7}, {"member": "W (bcc)", "note": "For B as an interstitial, at the boundary: in this narrow cell it can travel through its periodic image, by a closed row of displaced atoms or by leaving a part of itself behind, which is no lone defect's route. Such forms, and the hops whose proposed paths do so, were set aside. ", "r²SCAN": 0.14, "PBEsol": 0.34, "RPBE": 0.25}, {"member": "Ir (fcc)", "r²SCAN": -2.09, "PBEsol": -2.14, "RPBE": -1.98}]}, {"quantity": "activation energy of that mover's dilute flux in the easiest direction less the perfect crystal's, in eV (with the segregation energy counted)", "methods_and_checks": [{"for": ["Ni (fcc)"], "about": "Each activation energy counts from the lowest state in its own cell, so a boundary that binds the mover can have a higher one than the crystal and still carry more. H, B, C, N and O were made to travel only as interstitials. This sort missed its lab check, of activation energies in metals. Differences between guests in one metal were off by 0.41 eV, or 148% of their measured size. Differences between metals' self-diffusion were off by 0.50 eV, or 54% of their measured size. Most guests' measurements are of the triple product, which includes segregation, and were compared with the route's top over the guest in the perfect crystal. The median of three of our higher-energy boundaries stood for a polycrystal. Each was taken in its easiest direction, though a real polycrystal needs the harder ones too."}, {"for": ["Mo (bcc)", "Rh (fcc)", "W (bcc)", "Ir (fcc)"], "about": "r²SCAN forms and saddles in the DFT code, from a learned potential's search, with the other methods as single points on those structures, scaled to their own lattices. They're at 0 K, with one defect in a small periodic cell. Each activation energy counts from the lowest state in its own cell, so a boundary that binds the mover can have a higher one than the crystal and still carry more. H, B, C, N and O were made to travel only as interstitials. This sort missed its lab check, of activation energies in metals. Differences between guests in one metal were off by 0.41 eV, or 148% of their measured size. Differences between metals' self-diffusion were off by 0.50 eV, or 54% of their measured size. Most guests' measurements are of the triple product, which includes segregation, and were compared with the route's top over the guest in the perfect crystal. The median of three of our higher-energy boundaries stood for a polycrystal. Each was taken in its easiest direction, though a real polycrystal needs the harder ones too."}], "members": [{"member": "Ni (fcc)"}, {"member": "Mo (bcc)", "r²SCAN": -2.7, "PBEsol": -2.64, "RPBE": -2.42}, {"member": "Rh (fcc)", "r²SCAN": -2.87, "PBEsol": -3.14, "RPBE": -2.62}, {"member": "W (bcc)", "note": "For B as an interstitial, at the boundary: in this narrow cell it can travel through its periodic image, by a closed row of displaced atoms or by leaving a part of itself behind, which is no lone defect's route. Such forms, and the hops whose proposed paths do so, were set aside. ", "r²SCAN": -3.33, "PBEsol": -3.21, "RPBE": -2.97}, {"member": "Ir (fcc)", "r²SCAN": -3.83, "PBEsol": -4.04, "RPBE": -3.54}]}]}